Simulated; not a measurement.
{"material": "Pm-3m Ca₃PN(100) on Pnma SrCaGe(100)", "family": "junctions of semiconductors and insulators", "design": {"substrate": "SrCaGe", "film": "Ca3PN", "fit": 1}, "method": "One abrupt interface between two stoichiometric slabs in vacuum, at 0 K, with the film strained to the substrate. Indices are on the axes of each space group's standard setting. Each crystal was relaxed beforehand in r²SCAN+rVV10 in VASP. The learned potential PET-MAD ranked its faces and endings, and with D3 chose the arrangement, and but for magnetic metals and some other magnets set the film's thinning and inner displacements and each slab's far face, which DFT holds as they are. r²SCAN+rVV10 in our DFT code (PAW, 480 eV, dipole correction) relaxed up to 6 Å on each side of the interface, and the same atoms of each slab alone, for up to three pairs of endings. The values are those of the pair with the highest work of separation less the cost of its two cuts, which is the potential's less what the bare slabs gain in DFT. Band edges are those of the unstrained bulk crystals in HSE06, plus any spin–orbit shift from r²SCAN in VASP, lined up by the atoms' potentials in each slab's middle, and followed to the interface along any field there.", "check_against_measurements": {"summary": "The valence offsets were compared with published measurements on 103 pairs, whatever face was measured, and the conduction offsets on 40, many of them derived from measured gaps. They were 0.91 and 0.93 eV off (root mean square). Half of the valence offsets were within 0.38 eV, but 19 missed by over 1 eV, and the worst by 3.9 eV. Sorted afterwards, those with a face that is said to be made neutral by a partly filled plane, or with a warning of a field, did no better than predicting no change, and those with a gap of over 6 eV were about 1.2 eV off. The work and the dipole are unchecked. About a fifth of the library was added after this comparison: most of its magnets, ordered alloys and semimetals, every crystal of over 24 atoms, and those with Pr, Nd or a noble gas.", "properties": {"valence offset": {"bar": "missed, with a mean error in a change of 0.92 eV, against a bar of 0.35 and 1.76 for predicting no change", "least_change_taken_as_resolved": "0.95 eV"}, "conduction offset": {"bar": "missed, with a mean error in a change of 0.70 eV, against a bar of 0.35 and 1.42 for predicting no change", "least_change_taken_as_resolved": "0.95 eV"}}}, "warnings": ["Nothing tests how far the two crystals would react in time, or whether this interface could be grown. Other faces, endings or oxygen contents can give very different values."], "caution": "Some of these results are doubtful; see the notes after them.", "substrate": {"formula": "SrCaGe", "space_group": "Pnma", "lattice_lengths_A": [8.089, 4.923, 9.116], "face": "(100)", "cells_in_the_ending": 1, "outer_planes_before_relaxing": "Sr, Ca at 1.0 Å, Ge₂ at 1.8 Å, Ca at 2.7 Å", "on_the_relaxed_bare_face": "each element's outermost atom lies at a depth of 0.0 Å for Sr, 0.6 Å for Ca and 1.3 Å for Ge", "hse06_gap_eV": 0.86, "r2scan_rvv10_gap_without_spin_orbit_coupling_eV": 0.73, "spin_orbit_coupling_included": true, "bare_ionisation_energy_eV": 2.44, "bare_electron_affinity_eV": 1.59}, "film": {"formula": "Ca3PN", "space_group": "Pm-3m", "lattice_lengths_A": [4.697, 4.697, 4.697], "face": "(100)", "cells_in_the_ending": 2, "outer_planes_before_relaxing": "Ca₂N, Ca₂P₂ at 2.3 Å", "on_the_relaxed_bare_face": "each element's outermost atom lies at a depth of 0.0 Å for N, 0.0 Å for Ca and 2.1 Å for P", "note": "The lattice lengths are the unstrained crystal's, and the bare levels the strained film's.", "hse06_gap_eV": 1.62, "r2scan_rvv10_gap_without_spin_orbit_coupling_eV": 1.11, "spin_orbit_coupling_included": false, "bare_ionisation_energy_eV": 3.08, "bare_electron_affinity_eV": 1.46}, "fit": "2 cells of Ca₃PN(100) on 1 of SrCaGe(100), with [001] along [010], in 44.9 Å² and 86 atoms; the film is strained by +4.8% and −3.0% in the plane and −0.1% along its normal", "values": {"valence_offset_eV": -0.72, "conduction_offset_eV": 0.04, "work_of_separation_J_per_m2": 1.34, "shortest_distance_across_A": 2.31, "interface_dipole_eV": -0.08, "alignment": "between types I and II, as the two conduction edges are nearly level"}, "standard_errors": {}, "definitions": {"valence_offset_eV": "The film's valence edge less the substrate's.", "conduction_offset_eV": "The film's conduction edge less the substrate's.", "work_of_separation_J_per_m2": "The energy to part the interface into two relaxed slabs, with the film still strained.", "shortest_distance_across_A": "The shortest distance between an atom of the substrate and one of the film.", "interface_dipole_eV": "How far joining raises the film's levels against the substrate's, from where a common vacuum level puts them."}, "search": ["the learned potential PET-MAD, with D3's dispersion, relaxed 32 placings of 2 pairs of endings, and has a work of separation of 1.40 J/m² for this one", "SrCaGe ends, before relaxing and in one cell of its face, in Sr, Ca at 1.0 Å, Ge₂ at 1.8 Å, Ca at 2.7 Å", "Ca₃PN(100) is made neutral by a partly filled outer plane, and ends, before relaxing and in 2 cells of its face, in Ca₂N, Ca₂P₂ at 2.3 Å"], "other_endings": ["in the same DFT with Ca₃PN ending in CaP, Ca₄N₂ at 2.3 Å, which ranks 0.16 J/m² behind: valence offset −0.96 eV, conduction offset −0.20 eV, dipole −0.68 eV and work of separation 1.00 J/m², with a bare ionisation energy of 2.73 eV for Ca₃PN and N–Sr nearest across (its joined cell's furthest atom, of Ca, moved 0.87 Å; less sure, for a field in a slab, states deep in a bare slab's gap and a rearranged bare slab)"], "bonding": "shortest distance across 2.31 Å (N–Ca, the film's atom first); contacts within 1.17 times their covalent radii and 0.7 Å of both atoms' shortest: N–Ca 2.2 per nm² at 2.31 Å, N–Sr 2.2 per nm² at 2.75 Å, Ca–Ge 4.5 per nm² at 3.08–3.10 Å", "structure": {"cell_A": [[4.923, 0.0, 0.0], [0.0, 9.116, 0.0], [0.0, 0.0, 60.48]], "symbols": "Sr Ca Ge Ge Ca Sr Sr Ca Ge Ge Ca Sr Sr Ca Ge Ge Ca Sr Sr Ca Ge Ge Ca Sr Sr Ca Ge Ge Ca Sr Sr Ca Ge Ge Ca Sr Ca Ca N Ca P Ca P Ca Ca N Ca Ca N Ca P Ca P Ca Ca N Ca Ca N Ca P Ca P Ca Ca N Ca Ca N Ca P Ca P Ca Ca N Ca Ca N Ca P Ca P Ca Ca N", "substrate_atoms": 36, "positions_from_the_learned_potential_A": [[1.23, 7.44, 6.54], [1.23, 3.66, 7.19], [3.69, 5.6, 7.77], [1.23, 0.96, 8.39], [3.69, 8.57, 8.95], [3.69, 2.92, 9.91], [1.23, 6.22, 10.29], [1.23, 0.67, 11.37], [3.69, 8.15, 11.99], [1.23, 3.59, 12.27], [3.69, 5.23, 12.96], [3.69, 1.63, 13.98], [1.23, 7.48, 14.33], [1.23, 3.88, 15.35], [3.69, 5.52, 16.04], [1.23, 0.97, 16.31], [3.69, 8.44, 17.0], [3.69, 2.93, 18.02], [1.23, 6.19, 18.37], [1.23, 0.68, 19.39], [3.69, 8.15, 20.08], [1.23, 3.59, 20.35], [3.69, 5.23, 21.05], [3.69, 1.63, 22.07], [1.23, 7.48, 22.41], [1.23, 3.88, 23.44], [3.69, 5.52, 24.13], [1.23, 0.97, 24.4], [3.69, 8.49, 25.11], [3.7, 2.82, 26.01], [1.22, 6.3, 26.28], [1.24, 0.64, 27.67], [3.7, 8.32, 28.17], [1.23, 3.63, 28.13], [3.68, 5.39, 28.54], [3.74, 2.51, 29.99], [3.54, 2.55, 53.64], [1.09, 0.02, 53.9], [3.53, 0.47, 53.94], [3.55, 9.0, 51.76], [1.07, 2.87, 51.86], [3.57, 5.45, 51.78], [1.09, 7.33, 51.47], [3.56, 2.76, 49.78], [1.09, 0.55, 49.47], [3.55, 0.5, 49.46], [3.56, 7.34, 49.18], [1.1, 5.03, 49.51], [3.55, 5.08, 49.55], [3.55, 0.51, 47.14], [1.09, 2.78, 47.14], [3.55, 5.06, 47.14], [1.09, 7.34, 47.14], [3.55, 2.78, 44.8], [1.09, 0.51, 44.8], [3.55, 0.51, 44.8], [3.55, 7.34, 44.8], [1.09, 5.06, 44.8], [3.55, 5.06, 44.8], [3.55, 0.51, 42.45], [1.09, 2.78, 42.45], [3.55, 5.06, 42.45], [1.09, 7.34, 42.45], [3.55, 2.78, 40.1], [1.09, 0.51, 40.1], [3.55, 0.51, 40.1], [3.55, 7.34, 40.1], [1.09, 5.06, 40.1], [3.55, 5.06, 40.1], [3.55, 0.51, 37.76], [1.09, 2.78, 37.76], [3.55, 5.06, 37.76], [1.09, 7.34, 37.76], [3.63, 2.79, 35.68], [1.08, 0.46, 35.44], [3.55, 0.52, 35.37], [3.58, 7.32, 35.19], [1.13, 5.1, 35.43], [3.58, 5.05, 35.43], [3.38, 0.81, 33.18], [1.06, 2.78, 33.23], [3.58, 4.66, 33.11], [1.25, 7.34, 33.12], [3.72, 7.35, 31.11], [1.21, 4.95, 30.96], [3.68, 5.11, 30.83]], "relaxed_positions_A": [[1.23, 7.44, 6.54], [1.23, 3.66, 7.19], [3.69, 5.6, 7.77], [1.23, 0.96, 8.39], [3.69, 8.57, 8.95], [3.69, 2.92, 9.91], [1.23, 6.22, 10.29], [1.23, 0.67, 11.37], [3.69, 8.15, 11.99], [1.23, 3.59, 12.27], [3.69, 5.23, 12.96], [3.69, 1.63, 13.98], [1.23, 7.48, 14.33], [1.23, 3.88, 15.35], [3.69, 5.52, 16.04], [1.23, 0.97, 16.31], [3.69, 8.44, 17.0], [3.69, 2.93, 18.02], [1.23, 6.19, 18.37], [1.23, 0.68, 19.39], [3.69, 8.15, 20.08], [1.23, 3.59, 20.35], [3.69, 5.23, 21.05], [3.69, 1.63, 22.07], [1.23, 7.48, 22.41], [1.23, 3.88, 23.44], [3.69, 5.52, 24.13], [1.23, 0.97, 24.4], [3.69, 8.49, 25.11], [3.69, 2.81, 26.0], [1.22, 6.29, 26.29], [1.24, 0.66, 27.68], [3.7, 8.35, 28.18], [1.23, 3.64, 28.14], [3.67, 5.41, 28.55], [3.73, 2.5, 29.96], [3.54, 2.55, 53.68], [1.09, 0.03, 53.94], [3.54, 0.47, 53.97], [3.55, 9.0, 51.8], [1.07, 2.87, 51.89], [3.57, 5.45, 51.82], [1.09, 7.34, 51.51], [3.56, 2.77, 49.81], [1.09, 0.55, 49.51], [3.55, 0.5, 49.5], [3.56, 7.35, 49.21], [1.1, 5.03, 49.55], [3.56, 5.08, 49.59], [3.55, 0.51, 47.18], [1.09, 2.79, 47.18], [3.55, 5.07, 47.18], [1.09, 7.35, 47.18], [3.55, 2.79, 44.84], [1.09, 0.51, 44.84], [3.55, 0.51, 44.84], [3.55, 7.35, 44.84], [1.09, 5.07, 44.84], [3.55, 5.07, 44.84], [3.55, 0.51, 42.49], [1.09, 2.79, 42.49], [3.55, 5.07, 42.49], [1.09, 7.35, 42.49], [3.55, 2.79, 40.14], [1.09, 0.51, 40.14], [3.55, 0.51, 40.14], [3.55, 7.35, 40.14], [1.09, 5.07, 40.14], [3.55, 5.07, 40.14], [3.55, 0.51, 37.79], [1.09, 2.79, 37.79], [3.55, 5.07, 37.79], [1.09, 7.35, 37.79], [3.61, 2.8, 35.68], [1.08, 0.46, 35.45], [3.54, 0.52, 35.41], [3.58, 7.32, 35.21], [1.13, 5.11, 35.44], [3.59, 5.05, 35.45], [3.4, 0.8, 33.2], [1.1, 2.78, 33.29], [3.61, 4.65, 33.12], [1.21, 7.37, 33.17], [3.73, 7.35, 31.09], [1.21, 4.91, 30.97], [3.68, 5.11, 30.84]], "largest_force_eV_per_A": 0.063}, "notes_on_the_results": {"warnings": ["Ca₃PN's bare levels, and so the dipole, are those of its partly filled plane, and may be far from a real surface's. So may the line-up, where the crystals hardly bond."]}, "run_times": ["structure search with the learned potential PET-MAD and D3 (86 atoms): 346 s on 16 vCPUs (AMD EPYC).", "r²SCAN+rVV10 potentials and edges of a bulk crystal in our DFT code, 2 runs (5 to 12 atoms): 4 to 16 s each on 16 vCPUs (AMD EPYC).", "HSE06 band edges of a bulk crystal in our DFT code, 2 runs (5 to 12 atoms): 7 to 9 s each on 16 vCPUs (AMD EPYC).", "r²SCAN+rVV10 relaxation of a slab in our DFT code, 4 runs (36 to 86 atoms): 39 to 198 s each on 16 vCPUs (AMD EPYC, Intel Xeon).", "r²SCAN+rVV10 single point of a slab in our DFT code, 4 runs (36 to 86 atoms): 23 to 79 s each on 16 vCPUs (AMD EPYC, Intel Xeon).", "r²SCAN+rVV10 relaxation of a slab in our DFT code (86 atoms): 1,358 s on 16 vCPUs (Intel Xeon).", "r²SCAN+rVV10 single point of a slab in our DFT code (86 atoms): 431 s on 16 vCPUs (Intel Xeon)."]}